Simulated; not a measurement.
{"material": "amorphous Si₆₅La₃₅ oxide", "family": "silicate, aluminate and oxynitride glasses", "design": {"Al": 0, "Mg": 0, "Sr": 0, "La": 35, "Y": 0, "Sc": 0, "Ta": 0, "Ti": 0, "nitrogen": 0}, "nominal_atomic_percent": {"Si": 23.01, "La": 12.39, "O": 64.6}, "method": "One small cell of this glass, which a learned potential quenched from the melt. r²SCAN in the DFT code relaxed the atoms without spin, in a cell whose volume the potential had set, and HSE06 was run on the result. A gap lies between a cell's highest filled and lowest empty levels at Γ, so tail and defect states count. The formation energy is from the elements' crystals and O₂ and N₂ molecules, with no correction. The quench is many orders of magnitude faster than any real melt's, and the glass has no hydrogen or pores, so a deposited film may be denser or lighter. This composition may crystallise or unmix when it is really melted.", "check_against_measurements": "None of these values has been checked against measurements.", "atoms_in_the_cell": {"La": 10, "O": 53, "Si": 19}, "shows_crystalline_order": false, "formation_energy_ev_per_atom": -3.207, "r2scan_gap_ev": 4.594, "hse06_gap_ev": 5.783, "relaxation": {"converged": true, "steps": 10, "energy_change_ev": -0.167, "largest_force_left_ev_per_angstrom": 0.028}, "structure_from_the_learned_potential": {"cubic_cell_side_angstrom": 10.688, "positions_angstrom": {"La": [[9.884, 2.004, 6.736], [6.715, 3.415, 4.345], [1.363, 6.212, 4.412], [3.137, 3.17, 2.82], [0.547, 7.412, 8.167], [4.661, 2.993, 9.703], [2.625, 0.115, 7.836], [4.645, 9.289, 4.09], [7.446, 6.886, 2.97], [7.475, 5.748, 7.221]], "O": [[2.827, 9.314, 0.616], [9.667, 6.789, 6.467], [6.348, 9.937, 9.389], [4.781, 7.917, 10.221], [7.356, 7.863, 10.665], [6.471, 7.535, 8.182], [6.606, 4.386, 9.395], [9.643, 7.372, 3.869], [5.874, 9.763, 5.954], [7.825, 0.574, 4.869], [7.147, 1.857, 9.468], [3.491, 4.262, 7.667], [3.684, 6.99, 4.605], [4.897, 10.608, 1.518], [1.181, 10.18, 3.451], [8.586, 3.535, 7.921], [3.018, 4.146, 0.238], [1.475, 5.667, 6.643], [7.382, 5.607, 4.842], [0.081, 1.87, 2.709], [7.85, 0.294, 7.456], [3.56, 0.79, 9.974], [2.311, 6.828, 0.046], [7.267, 1.051, 2.287], [5.135, 7.379, 2.589], [2.596, 1.133, 1.765], [2.83, 5.644, 2.644], [1.418, 5.182, 9.068], [9.262, 4.051, 2.4], [0.252, 10.634, 0.85], [2.687, 8.495, 8.719], [8.834, 10.682, 9.932], [5.299, 2.549, 1.222], [0.468, 8.621, 5.55], [9.251, 2.958, 4.719], [0.448, 10.061, 8.858], [4.17, 1.843, 7.416], [0.764, 0.505, 5.976], [8.922, 6.13, 0.96], [1.109, 3.043, 7.501], [2.828, 9.773, 5.531], [9.997, 8.377, 10.554], [5.194, 4.859, 3.262], [7.035, 9.271, 3.301], [9.154, 6.484, 9.042], [5.787, 3.698, 6.421], [0.854, 4.054, 3.804], [9.407, 10.346, 2.909], [3.437, 3.301, 5.156], [8.956, 3.626, 10.542], [0.518, 4.894, 0.783], [5.105, 1.528, 3.621], [8.484, 8.988, 5.85]], "Si": [[7.891, 10.619, 3.317], [9.618, 7.94, 5.361], [6.194, 8.29, 9.549], [0.151, 0.273, 2.429], [8.828, 7.23, 10.407], [7.391, 10.18, 6.064], [5.637, 1.269, 2.114], [3.393, 0.161, 0.78], [1.85, 4.451, 7.639], [10.278, 9.984, 10.212], [1.303, 9.994, 5.067], [4.225, 3.222, 6.539], [9.623, 4.631, 0.925], [10.226, 3.214, 3.461], [1.898, 5.246, 10.652], [3.181, 8.134, 10.229], [4.242, 6.191, 3.268], [7.512, 0.303, 9.087], [7.851, 3.383, 9.352]]}}, "structure_relaxed_by_dft": {"cubic_cell_side_angstrom": 10.688, "positions_angstrom": {"La": [[9.897, 2.078, 6.692], [6.568, 3.474, 4.385], [1.31, 6.188, 4.351], [3.153, 3.14, 2.799], [0.558, 7.334, 8.127], [4.699, 2.986, 9.734], [2.609, 0.191, 7.846], [4.602, 9.377, 4.1], [7.376, 6.882, 2.961], [7.457, 5.753, 7.227]], "O": [[2.829, 9.295, 0.585], [9.632, 6.78, 6.461], [6.333, 9.994, 9.361], [4.805, 7.946, 10.175], [7.387, 7.926, 10.623], [6.523, 7.606, 8.145], [6.648, 4.408, 9.459], [9.587, 7.385, 3.868], [5.874, 9.772, 5.996], [7.797, 0.582, 4.87], [7.194, 1.884, 9.47], [3.525, 4.281, 7.674], [3.554, 7.002, 4.574], [4.932, 10.575, 1.427], [1.133, 10.156, 3.472], [8.64, 3.566, 7.956], [3.014, 4.098, 0.266], [1.425, 5.55, 6.614], [7.335, 5.629, 4.839], [10.682, 1.829, 2.71], [7.891, 0.317, 7.45], [3.545, 0.807, 9.97], [2.403, 6.789, 0.006], [7.26, 1.025, 2.286], [5.075, 7.451, 2.624], [2.628, 1.07, 1.792], [2.791, 5.632, 2.618], [1.447, 5.129, 9.06], [9.338, 4.126, 2.406], [0.226, 10.6, 0.878], [2.663, 8.491, 8.702], [8.833, 10.652, 9.935], [5.28, 2.544, 1.289], [0.466, 8.571, 5.562], [9.195, 2.987, 4.685], [0.475, 10.124, 8.88], [4.221, 1.869, 7.47], [0.637, 0.467, 5.973], [8.901, 6.157, 0.946], [1.22, 2.931, 7.518], [2.77, 9.817, 5.561], [10.03, 8.362, 10.484], [5.177, 4.939, 3.228], [6.989, 9.256, 3.356], [9.164, 6.454, 9.043], [5.878, 3.74, 6.559], [0.897, 3.935, 3.856], [9.365, 10.287, 2.933], [3.713, 3.29, 5.127], [9.006, 3.646, 10.56], [0.542, 4.977, 0.768], [5.06, 1.364, 3.608], [8.483, 9.002, 5.855]], "Si": [[7.851, 10.604, 3.334], [9.593, 7.944, 5.361], [6.219, 8.344, 9.509], [0.094, 0.234, 2.454], [8.832, 7.239, 10.379], [7.388, 10.192, 6.071], [5.631, 1.21, 2.106], [3.407, 0.135, 0.757], [1.88, 4.388, 7.637], [10.289, 9.982, 10.207], [1.246, 9.975, 5.091], [4.317, 3.242, 6.597], [9.653, 4.684, 0.918], [10.215, 3.202, 3.46], [1.943, 5.227, 10.64], [3.198, 8.134, 10.187], [4.177, 6.245, 3.245], [7.535, 0.333, 9.068], [7.896, 3.417, 9.375]]}}, "run_times": ["a learned potential's quench at 7 K/ps in LAMMPS, 4 melts to a run, 4 runs (401 to 404 atoms): 3,868 to 3,983 s each on 4 vCPUs (AMD EPYC).", "a learned potential's quench of 6 small cells in LAMMPS (79 atoms): 225 s on 4 vCPUs (AMD EPYC).", "r²SCAN relaxation, 6 runs (79 to 82 atoms): 27 to 61 s each on 16 vCPUs (AMD EPYC, Intel Xeon).", "r²SCAN single point, 6 runs (79 to 82 atoms): 8 to 36 s each on 16 vCPUs (AMD EPYC, Intel Xeon).", "HSE06 single point, 6 runs (79 to 82 atoms): 58 to 139 s each on 16 vCPUs (AMD EPYC, Intel Xeon)."]}